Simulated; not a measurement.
{"film": "amorphous In–Ga–Zn oxide (In:Ga:Zn = 10:1:1)", "defect": "an oxygen vacancy", "series": "Oxygen vacancies in amorphous In–Ga–Zn oxide (In:Ga:Zn = 10:1:1), from site to site", "method": "Plane-wave PAW DFT in our DFT code, at the one k-point (¼, ¼, ¼) and at the film's own fixed lattice. r²SCAN found the structures, with the middle of a smooth cutoff at 330 eV in the searches and then at 540 eV. HSE06, DD-PBE0 and HISS are single points at those structures, at 510 eV. DD-PBE0 has 1/ε∞ = 0.25 of exact exchange, by the film's calculated ε∞, and HISS is a double range-separated hybrid. An even number of electrons was relaxed without spin, and then tested for a lower magnetic state in r²SCAN, but in the hybrids only at saddles with a narrow gap. \"HSE06, relaxed\" is no single point, but has each structure converged again in HSE06. At each charge DFT relaxed starting structures about the site, and for a full shell that stayed there a learned potential proposed more. The lowest form at the site was taken, which needn't be the lowest in the cell. Where hops were searched, it then settled, step by step, into any lower minimum that it reaches with its electrons kept, either over less than 0.2 eV or, if that minimum is no hop away, by a way no higher than its lowest hop. Values are for the settled form unless they say otherwise. A vacancy lies at that O site of the perfect film which is left over when all O are matched to those by the least movement, so it can move while trapped electrons stay on some of the same metals. An ionised one often settles at another site, and its main level then includes that move. Annealing, which wasn't done, would let an ionised one find lower sites and the glass close up further about it, and so raise its levels. A hop moves an O or H by over 1.5 Å to another site, or changes what an H is bonded to. It keeps any trapped electrons at every minimum and saddle on its way, and in r²SCAN has a barrier back of at least 0.15 eV. Its barrier is r²SCAN's highest saddle over the start, with no zero-point energy or correction for images. Where it has several, those within 0.1 eV of that one were tested too, and some lower ones, as where its prefactor is large. Its rate adds the waiting time over any of them that lengthens the wait by a quarter or more in some method. An untested one may still be the slowest. A rate is along that one way, and counts no time in any minimum but the start. A hop's end may fall further. A single hop may be undone, so these aren't the activation energies of diffusion. Climbing-image nudged elastic bands (NEBs) ran towards the likeliest neighbouring minima. A saddle was sought at each hump, and any that converged was relaxed down both sides, until saddles, or NEBs with no hump, joined the two ends, or a few rounds had run. The lowest hops found are given, with each sort of end in turn. Rates are from harmonic transition-state theory with quantum modes and no thermal expansion, times Skodje and Truhlar's tunnelling factor for a parabolic barrier. A prefactor is one saddle's rate divided by exp(−barrier/kT), so it includes the zero-point energy, which the barrier leaves out. Every method's rate has r²SCAN's prefactor, in which any other mode within 15 cm⁻¹ of zero counts as 15. The modes are the whole cell's, at the lower cutoff. Structures and charges are r²SCAN's. In, Ga and Zn count as bonded to O within 2.65, 2.35 and 2.5 Å, and to H within 2.45, 2.2 and 2.25. A bond to O is broken or made if it passes that by 0.15 Å on both sides. Coordinates are in Å from the O, the vacant site, the H or the middle of two H.", "film's_making": "The film is modelled by 7 cubic, periodic and stoichiometric cells of 177 atoms, with no surface and no hydrogen of their own. A learned potential cooled each from a melt, at 30 K/ps from 1,900 to 700 K, at no pressure. Most compositions were cooled more slowly, but those like this one then tend to crystallise. 1 more of this film's cells was dropped for beginning to crystallise. r²SCAN relaxed the cells to zero pressure, though a cube keeps a shear stress of about 1 GPa, and aged them: it put a vacancy (neutral, and +2) or a proton at each O, or a hydride beside each metal atom, relaxed, undid that and relaxed again, and kept any form that was over 0.04 eV lower with no O–O or metal–metal bond. A wider search can still find lower ones. A sputtered or ALD film isn't made so, and its structure may differ.", "known_errors": "At 34 sites r²SCAN's search was repeated with twice the effort and another seed. Of their 50 lowest barriers, 37 stayed within 0.05 eV. The rest moved by a median of 24%, and three several-fold, mostly as the defect began in another form. At the full cutoff and with opposite finite differences, 12 hops' r²SCAN prefactors moved by 0.08 of a decade (root mean square; 20%), but the harmonic approximation itself wasn't tested. Converged again in cells eight times as large, in r²SCAN at the lower cutoff, 61 barriers moved by 0.10 eV (root mean square; 12% of their mean), and most where the defect rearranges the film widely. Nine more had saddles whose filled level lay over r²SCAN's conduction edge or within 0.3 eV of it, and at least four of those ionised. Even with their electrons kept at the defect, the nine fell by 25% on average (17% in HSE06 at those structures), and two by over 75%. At the same structures, 31 r²SCAN barriers differed in VASP by 0.05 eV (root mean square; 6%). Against the RPA at the same structures, 36 barriers of defects with H were on average 12% lower in r²SCAN, and 7 to 8% in HSE06 and DD-PBE0, while HISS's scattered by 12%. For 24 of bare vacancies, the root mean square difference was 5% in HSE06 and DD-PBE0, 10% in r²SCAN and 14% in HISS. ", "lab_check": "We found no measured barrier or rate that is known to be this defect's, so these values are unchecked. Models of films' anneals and transistors' drift that were built on like calculations have missed their tests against measurements.", "cell": {"atoms": "In60 Ga6 Zn6 O105", "side_Å": 13.35, "film's_density_g/cm³": 6.57}, "site": "cell 5, site 78 (In2GaZn), an O that was chosen at random, apart from its cell's others", "charges": [{"charge": "+2", "start": {"vacant_O_site_in_the_perfect_film,_which_isn't_the_chosen_one": {"its_metals_(and_how_many_O_each_has)": "Zn at 1.90 Å (5 O), In at 2.13 Å (5 O), In at 2.14 Å (6 O)", "Bader_charge_e": -1.27, "electron's_potential_energy_over_the_mean_at_O_eV": 0.57}}, "search": "19 relaxations at neighbouring places, 52 NEBs and 44 saddles, after pooling with another search in this cell", "hops": [{"hop": "the vacancy moves", "saddles_on_the_way": 2, "film's_change": {"furthest_move": "O by 2.09 Å", "move_over_0.5_Å": "13 O, 5 In and 1 Zn", "bonds_broken": "10 In–O and 1 Zn–O", "bonds_made": "8 In–O, 1 Ga–O and 1 Zn–O"}, "saddle": {"its_unstable_mode_moves_most": "O", "moving_O's_metals": "In at 2.12 Å (5 O), In at 2.32 Å (5 O), In at 2.35 Å (6 O)", "atoms_within_3.5_Å_of_the_moving_O_xyz": "O 0.00 0.00 0.00; In 1.22 -1.33 1.12; In 1.55 1.73 0.02; In -1.75 -0.70 -1.40; O 2.80 0.06 -0.01; In -0.35 1.08 2.82; O -2.75 -1.26 0.42; O -1.73 2.12 1.48; Zn -0.02 1.40 -2.80; O 1.24 2.13 2.01; O 0.28 3.06 -0.97; O 2.10 -2.53 -0.34; O -0.70 -2.47 -2.18; O -0.10 -2.85 1.86; In 2.72 -1.06 -1.82", "imaginary_wavenumber_cm⁻¹": 38}, "end": {"metals_about_the_emptied_site": "In3"}, "end_over_the_start_eV": {"r²SCAN": 0.06, "HSE06": 0.05, "DD-PBE0": 0.05, "HISS": 0.03, "HSE06, relaxed": 0.02}, "barrier_eV": {"r²SCAN": 0.64, "HSE06": 0.76, "DD-PBE0": 0.77, "HISS": 0.93, "HSE06, relaxed": 0.76}, "barrier's_range_across_methods": {"eV": 0.29, "percent_of_their_mean": 37}, "zero-point_change_eV": -0.06, "other_saddles_that_slow_it": [{"over_r²SCAN's_highest_eV": {"r²SCAN": -0.01, "HSE06": -0.04, "DD-PBE0": -0.04, "HISS": -0.06}, "imaginary_wavenumber_cm⁻¹": 57, "zero-point_change_eV": -0.04, "prefactor_THz": {"100 °C": 16.0, "250 °C": 14.0, "400 °C": 13.0}}], "rates": {"100 °C": {"prefactor_THz": 51.0, "log10_of_the_rate_per_second": {"r²SCAN": 4.5, "HSE06": 3.1, "DD-PBE0": 3.0, "HISS": 1.0, "HSE06, relaxed": 3.1}, "range_in_decades": 3.5}, "250 °C": {"prefactor_THz": 43.0, "log10_of_the_rate_per_second": {"r²SCAN": 6.9, "HSE06": 5.9, "DD-PBE0": 5.9, "HISS": 4.4, "HSE06, relaxed": 5.9}, "range_in_decades": 2.5}, "400 °C": {"prefactor_THz": 39.0, "log10_of_the_rate_per_second": {"r²SCAN": 8.3, "HSE06": 7.5, "DD-PBE0": 7.4, "HISS": 6.3, "HSE06, relaxed": 7.5}, "range_in_decades": 1.9}}, "notes": ["Its rates count the other saddle given too, while the barrier and the prefactor beside them are those of r²SCAN's highest alone. A height over it is from single points at both saddles, as the search left them, with spin tested only at a narrow gap. Relaxed HSE06 takes HSE06's."]}, {"hop": "the vacancy moves", "saddles_on_the_way": 3, "at_the_highest": "a rearrangement on the way", "film's_change": {"furthest_move": "O by 3.15 Å", "move_over_0.5_Å": "10 O, 4 In, 1 Zn and 1 Ga", "bonds_broken": "9 In–O, 1 Ga–O and 1 Zn–O", "bonds_made": "9 In–O and 1 Ga–O"}, "saddle": {"its_unstable_mode_moves_most": "O", "moving_O's_metals": "Zn at 1.94 Å (4 O), In at 2.16 Å (6 O), In at 2.36 Å (5 O)", "atoms_within_3.5_Å_of_the_moving_O_xyz": "O 0.00 0.00 0.00; Zn 0.91 -0.07 -1.71; In -1.07 -1.86 -0.24; In 1.90 0.43 1.33; Ga -2.37 1.07 -0.70; O 0.87 -1.23 2.31; O -0.56 -1.16 -2.49; O 1.32 2.42 0.76; O -2.83 -0.60 -0.32; In -0.57 2.57 1.57; O -0.99 0.89 2.81; O 1.92 1.46 -2.19; O -2.42 2.35 0.56; O 2.22 -1.58 -2.09", "imaginary_wavenumber_cm⁻¹": 101}, "end": {"metals_about_the_emptied_site": "In2GaZn"}, "end_over_the_start_eV": {"r²SCAN": 1.19, "HSE06": 1.11, "DD-PBE0": 1.11, "HISS": 0.94}, "barrier_eV": {"r²SCAN": 1.44, "HSE06": 1.46, "DD-PBE0": 1.46, "HISS": 1.53, "HSE06, relaxed": 1.44}, "barrier's_range_across_methods": {"eV": 0.09, "percent_of_their_mean": 6}, "zero-point_change_eV": -0.03, "rates": {"100 °C": {"prefactor_THz": 640.0, "log10_of_the_rate_per_second": {"r²SCAN": -4.7, "HSE06": -4.9, "DD-PBE0": -5.0, "HISS": -5.8, "HSE06, relaxed": -4.6}, "range_in_decades": 1.2}, "250 °C": {"prefactor_THz": 650.0, "log10_of_the_rate_per_second": {"r²SCAN": 0.9, "HSE06": 0.7, "DD-PBE0": 0.7, "HISS": 0.1, "HSE06, relaxed": 1.0}, "range_in_decades": 0.9}, "400 °C": {"prefactor_THz": 660.0, "log10_of_the_rate_per_second": {"r²SCAN": 4.0, "HSE06": 3.9, "DD-PBE0": 3.9, "HISS": 3.4, "HSE06, relaxed": 4.1}, "range_in_decades": 0.7}}, "notes": ["At the end, relaxing in HSE06 led to another structure, with a move of 0.7 Å, so that has no value."]}, {"hop": "the vacancy moves", "saddles_on_the_way": 5, "film's_change": {"furthest_move": "O by 2.85 Å", "move_over_0.5_Å": "13 O, 3 In and 1 Zn", "bonds_broken": "11 In–O and 1 Zn–O", "bonds_made": "11 In–O and 1 Ga–O"}, "saddle": {"its_unstable_mode_moves_most": "O", "moving_O's_metals": "Zn at 1.85 Å (4 O), In at 2.10 Å (6 O)", "atoms_within_3.5_Å_of_the_moving_O_xyz": "O 0.00 0.00 0.00; Zn -1.77 -0.06 0.55; In 0.96 -0.36 -1.83; O 2.49 0.08 -0.11; O -1.30 -1.19 2.12; In 0.72 -2.03 1.75; In 0.24 2.81 1.34; O -0.72 -0.30 -3.12; O -2.85 -1.54 -0.33; Ga 2.73 1.77 -0.62; O -3.25 1.19 0.20; O -1.36 1.97 2.54; In -0.24 0.45 3.46", "imaginary_wavenumber_cm⁻¹": 181}, "end": {"metals_about_the_emptied_site": "In3Zn"}, "end_over_the_start_eV": {"r²SCAN": 1.46, "HSE06": 1.48, "DD-PBE0": 1.49, "HISS": 1.53, "HSE06, relaxed": 1.49}, "barrier_eV": {"r²SCAN": 2.51, "HSE06": 2.58, "DD-PBE0": 2.6, "HISS": 2.72, "HSE06, relaxed": 2.59}, "barrier's_range_across_methods": {"eV": 0.21, "percent_of_their_mean": 8}, "zero-point_change_eV": -0.03, "rates": {"100 °C": {"prefactor_THz": 91.0, "log10_of_the_rate_per_second": {"r²SCAN": -20.0, "HSE06": -20.9, "DD-PBE0": -21.1, "HISS": -22.8, "HSE06, relaxed": -21.0}, "range_in_decades": 2.8}, "250 °C": {"prefactor_THz": 90.0, "log10_of_the_rate_per_second": {"r²SCAN": -10.3, "HSE06": -10.9, "DD-PBE0": -11.1, "HISS": -12.2, "HSE06, relaxed": -11.0}, "range_in_decades": 2.0}, "400 °C": {"prefactor_THz": 90.0, "log10_of_the_rate_per_second": {"r²SCAN": -4.9, "HSE06": -5.4, "DD-PBE0": -5.5, "HISS": -6.4, "HSE06, relaxed": -5.4}, "range_in_decades": 1.5}}}]}, {"charge": "0", "start": {"vacant_O_site_in_the_perfect_film": {"its_metals_(and_how_many_O_each_has)": "Ga at 1.84 Å (4 O), In at 2.19 Å (6 O), Zn at 2.23 Å (5 O), In at 2.27 Å (5 O)", "Bader_charge_e": -1.33, "electron's_potential_energy_over_the_mean_at_O_eV": 0.24}, "trapped_electrons": {"of_the_highest_filled_level": "Ga with 3 O has 21% (and gains 0.65 e), In with 4 O has 16% (and gains 0.54 e)", "closest_of_those_metals": "Ga–In at 2.76 Å, against 3.84 in the perfect film"}}, "search": "12 relaxations at neighbouring places, 8 NEBs and 10 saddles", "ionising": "It can give electrons to the conduction band. In r²SCAN the lowest such way found has its top 0.08 eV over the start. That is only an upper bound, and has no rate, since the band lies well over its true edge at this k-point.", "hops": "None with a converged saddle and its electrons trapped all the way was found within about 3.5 eV, which doesn't show that there is none."}], "note_on_the_runs": "A run of rough relaxations has up to four, with the time of all and the steps of the longest.", "run_times": ["rough r²SCAN relaxations of a search, in our DFT code, 9 runs (176 atoms): 220 to 333 s each on 8 vCPUs (AMD EPYC).", "rough r²SCAN bands, with their saddles and descents, in our DFT code, 60 runs (176 atoms): 108 to 1,269 s each on 8 vCPUs (AMD EPYC, AMD EPYC 9755, Intel Xeon).", "a rough r²SCAN saddle and its descents, in our DFT code (176 atoms): 730 s on 4 vCPUs (Intel Xeon).", "r²SCAN saddle search and single point, in our DFT code, 4 runs (176 atoms): 255 to 516 s each on 8 vCPUs (AMD EPYC, AMD EPYC 9755, Intel Xeon).", "single points in HSE06, DD-PBE0, HISS, with the search for lower states, in our DFT code, 5 runs (176 atoms): 40 to 57 s each on one H100.", "HSE06 saddle search and single point, in our DFT code, 3 runs (176 atoms): 31 to 39 s each on one H100.", "r²SCAN relaxation and single point, in our DFT code, 3 runs (176 atoms): 182 to 256 s each on 8 vCPUs (AMD EPYC, AMD EPYC 9755).", "single points in HSE06, DD-PBE0, HISS, with the search for lower states, in our DFT code (176 atoms): 5,276 s on 16 vCPUs (Intel Xeon).", "HSE06 relaxation and single point, in our DFT code (176 atoms): 400 s on 16 vCPUs (AMD EPYC).", "the whole cell's rough r²SCAN force constants, by finite differences, in our DFT code, 5 runs (176 atoms): 217 to 274 s each on one H100.", "HSE06 relaxation and single point, in our DFT code, 2 runs (176 atoms): 23 to 26 s each on one H100.", "single points in r²SCAN, HSE06, DD-PBE0, HISS, with the search for lower states, in our DFT code, 2 runs (176 atoms): 45 s each on one H100."]}